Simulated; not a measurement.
{"formula": "LaCuAs2", "space_group": "Fmm2", "property": "plasma frequency and Fermi velocity", "method": {"name": "r²SCAN", "program": "Our DFT code and BoltzTraP2 26.3.1", "known_error": "In our tests on 28 metals, its plasma frequencies missed the measured ones by 13% in the median and were mostly too high, most of all in the magnets Fe and FeSn, at 1.7 and 2.6 times the measured."}, "notes": ["BoltzTraP2 interpolated the bands from 554 irreducible k-points. The sums over the Fermi surface are at 300 K, without spin–orbit coupling. The plasma frequency is Drude's, unscreened. All electrons are taken to have one mean free path λ, which isn't calculated. Correlations that make electrons heavier are left out."], "structure": {"cell": {"a": 5.695, "b": 20.676, "c": 5.697}, "sites": [["La", "8c", 0, 0.1203, 0], ["Cu", "8b", 0.25, 0.25, 0.249], ["As", "8c", 0, 0.1788, 0.4994], ["As", "8d", 0.2207, 0, 0.2684]], "relaxed_in": "r²SCAN", "starting_structure": "a guess, made by putting other elements into another crystal's structure, and relaxing or resizing it with learned potentials"}, "values": {"plasma_frequency_eV": 3.55, "rms_fermi_velocity_1e5_m_per_s": 7.92, "resistivity_times_mean_free_path_1e-16_ohm_m2": 34.2, "lowest_plasma_frequency_eV": 0.8, "highest_plasma_frequency_eV": 5.61, "resistivity_times_mean_free_path_along_best_axis_1e-16_ohm_m2": 15.2, "resistivity_times_mean_free_path_along_worst_axis_1e-16_ohm_m2": 493}, "ground_state": {"method": "r²SCAN", "program": "our DFT code", "energy_above_hull_meV_per_atom": 0, "magnetic_order": "none"}, "notes_on_the_results": {"notes": ["The plasma frequency is 5.61 eV along c, 2.37 along a and 0.80 along b, with a root mean square of 3.55. On their own k-mesh, these sums have 0.16 states per eV and atom at the Fermi level.", "The resistivity times λ is 15.2 × 10⁻¹⁶ Ω m² along c, 50.8 along a and 493 along b, with a harmonic mean of 34.2.", "The remaining notes are on the crystal's structure and ground state.", "An estimate puts this formula's other structure higher. It rests on a stored DFT result in VASP's r²SCAN, shifted by a fit to the scale of our DFT code's r²SCAN. Only the shift depends on a structure that a learned potential relaxed."]}, "run_times": {"this_property": ["Our DFT code, r²SCAN single point with band energies (8 atoms, 256 k-points, bands at 88 k-points): 31 s on 4 vCPUs (AMD EPYC).", "Our DFT code, r²SCAN single point with band energies, 4 runs (8 atoms, 256 k-points): from 13 s (bands at 244 k-points) to 35 s (bands at 554 k-points) on 16 vCPUs (AMD EPYC), summing to 1.7 min.", "BoltzTraP2, band interpolation and Boltzmann transport, 3 runs (8 atoms, 3 bands): from 5 s (554 irreducible k-points) to 6 s (244 irreducible k-points) on 4 vCPUs (AMD EPYC), summing to 17 s.", "Together these used 31 vCPU-minutes."]}}